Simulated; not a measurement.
{"formula": "FrCeAgTe3", "space_group": "P2_1/m", "property": "Bader charges", "method": {"name": "r²SCAN+rVV10, with Bader's analysis of the density", "program": "our DFT code", "known_error": "In our tests on over 100 crystals, our DFT code's and VASP's mean charges of an element differed by 0.01 e in the median, and by about 0.3 e at most, in perchlorates, where our DFT code's match a calculation with all the electrons."}, "notes": ["Sites are numbered by element in the order of the structure's list, and are given only where an element's atoms differ by 0.05 e or more.", "A Bader charge is not an oxidation state: in a salt it's usually smaller, and in an alloy it also counts how the atoms share the space.", "Our own script averages the atoms' charges, and gives any maximum of the density on a bond between two like atoms of a non-metal or metalloid to those atoms.", "The values leave out spin–orbit coupling.", "The remaining notes are on the crystal's structure and ground state.", "Nearly all the compounds of Fr from which the hull is built are copies of like elements' compounds, so a missing competing phase is likelier than usual.", "r²SCAN leaves the 4f electron of trivalent Ce at the Fermi level, which can make an insulator a metal. A partly filled 4f shell has several states in r²SCAN, and a calculation can end in one that is up to 0.1 eV per atom above the lowest.", "The ground state's two gaps alone don't show whether spin–orbit coupling has inverted the bands.", "r²SCAN+rVV10 puts Cu's and Ag's filled d levels too high, so such a compound's gap is typically 0.6 to 1.1 eV too narrow, and can close."], "caution": "The crystal's structure or ground state is in some doubt; see the notes after the results.", "values": {"mean_charges_e": {"Fr": 0.79, "Ag": 0.09, "Ce": 1.68, "Te": -0.85}, "charges_of_unlike_sites_e": {"Te1": -0.9, "Te2": -0.98, "Te3": -0.68}, "mean_basin_volumes_Å3": {"Fr": 44.2, "Ag": 22.5, "Ce": 21.2, "Te": 45.8}}, "structure": {"cell": {"a": 10.057, "b": 4.543, "c": 10.906, "beta": 112.1}, "sites": [["Fr", "2e", 0.2268, 0.25, 0.2625], ["Ag", "2e", 0.0796, 0.25, 0.5959], ["Ce", "2e", 0.6881, 0.25, 0.1558], ["Te", "2e", 0.1153, 0.25, 0.8661], ["Te", "2e", 0.5265, 0.25, 0.8494], ["Te", "2e", 0.7746, 0.25, 0.4509]], "relaxed_in": "r²SCAN+rVV10", "starting_structure": "a guess, made by putting other elements into another crystal's structure, with its cell estimated from like compounds, by learned potentials and a fit to DFT's volumes"}, "ground_state": {"method": "r²SCAN+rVV10", "program": "our DFT code", "energy_above_hull_meV_per_atom": 38, "magnetic_order": "none"}, "notes_on_the_results": {"notes": ["The basins leave out 2% of the cell, where the density is under 0.001 electrons per bohr³.", "The remaining notes are on the crystal's structure and ground state.", "Its Ce comes out tetravalent, with no moment, which is doubtful in a compound without N, O, F or Cl: in our tests Ce was trivalent in all 30 such compounds that had a gap and a measured structure, though most of their formulas ask for that. So the real crystal, if it exists, may have moments on Ce, and then a narrower gap or none, whatever the method's usual error."]}, "run_times": {"this_property": ["Our DFT code, r²SCAN+rVV10 single point with Bader charges (12 atoms, 80 k-points): 35 s on 16 vCPUs (Intel Xeon)."]}}